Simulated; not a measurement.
{"formula": "Fr3CuF6", "space_group": "P-1", "property": "orbital make-up of the electronic states", "method": {"name": "r²SCAN, with Löwdin's projections of the states", "program": "our DFT code", "known_error": "In our tests on 61 crystals, our DFT code and VASP agreed within 0.05 eV on a centre and 1 point on a share nine times in ten, but another choice of orbitals often changes a share by 10 to 60% of itself, and typically moves a centre by 0.1 eV, or by 0.3 for an early metal's d and 0.7 for a metal's p."}, "notes": ["Our DFT code projects the states on free atoms' orbitals, made orthogonal by Löwdin's method, and our own script averages over energy, so counts and shares are approximate.", "A shell's centre is the mean energy of the middle 80% of its filled states, over all its element's atoms, and its marks are the means around their 10% and 90% points. Its count includes its share of the bonds, so a formally empty shell has one too.", "What a shell has below the lowest energy that is counted, as in the 2s bands of N, O and F, is left out, so its count can be short.", "Energies are from the valence-band top, and states are counted down to −12 eV. A shell may have gaps between its marks, so its centre is a mean and needn't be a level. Weight in a distant band can pull a mark far out, and the centre too.", "The shares of the highest filled and the lowest empty state are means over any states that are degenerate with them. Those within 0.3 eV can differ, since a flatter band nearby can outweigh that state.", "The rest of the states lies in shells that aren't named, such as most elements' outer s, or in no orbital, as between the atoms. Most metals' empty p shells aren't projected on, so their neighbours' counts and shares take in part of that weight.", "The values leave out spin–orbit coupling.", "The remaining notes are on the crystal's structure and ground state.", "Nearly all the compounds of Fr from which the hull is built are copies of like elements' compounds, so a missing competing phase is likelier than usual.", "With spin–orbit coupling a gap in r²SCAN is usually too narrow, so it needn't be nearer the real one than the gap without.", "r²SCAN can choose the wrong magnetic order, or give one to a crystal that really has none."], "caution": "The crystal's structure or ground state is in some doubt; see the notes after the results.", "values": {"filled_shells": {"Cu 3d": {"electrons_per_atom": 8.7, "centre_eV": -2.95, "lower_mark_eV": -5.1, "upper_mark_eV": -0.6}, "F 2p": {"electrons_per_atom": 5.7, "centre_eV": -1.67, "lower_mark_eV": -4.0, "upper_mark_eV": -0.7}}, "shares_within_0.3_eV_of_the_valence_band_top_percent": {"F 2p": 67, "Cu 3d": 26, "the rest": 6}, "shares_within_0.3_eV_of_the_conduction_band_bottom_percent": {"Cu 3d": 57, "F 2p": 39, "the rest": 4}, "shares_of_the_highest_filled_state_percent": {"F 2p": 68, "Cu 3d": 25, "the rest": 7}, "shares_of_the_lowest_empty_state_percent": {"Cu 3d": 57, "F 2p": 39, "the rest": 4}}, "structure": {"cell": {"a": 6.684, "b": 6.698, "c": 6.721, "alpha": 60.65, "beta": 60.5, "gamma": 60.4}, "sites": [["Fr", "1a", 0, 0, 0], ["Fr", "2i", 0.2493, 0.2514, 0.2527], ["Cu", "1h", 0.5, 0.5, 0.5], ["F", "2i", 0.2795, 0.7058, 0.322], ["F", "2i", 0.3021, 0.6707, 0.7271], ["F", "2i", 0.3201, 0.2814, 0.6871]], "relaxed_in": "r²SCAN", "starting_structure": "a guess, made by putting other elements into another crystal's structure, with its cell estimated from like compounds, by learned potentials and a fit to DFT's volumes"}, "ground_state": {"method": "r²SCAN", "program": "our DFT code", "energy_above_hull_meV_per_atom": 0, "magnetic_order": "antiferromagnetic"}, "notes_on_the_results": {"notes": ["The remaining notes are on the crystal's structure and ground state.", "Without a U, the gap in r²SCAN of a compound with moments on an open d shell can be several times too narrow."]}, "run_times": {"this_property": ["Our DFT code, r²SCAN single point with density of states (20 atoms, 75 k-points, 500-point k-mesh for the density of states, spin-polarised): 2.0 min on 16 vCPUs (AMD EPYC)."]}}